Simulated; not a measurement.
{"formula": "LuOsH5", "space_group": "Cmcm", "property": "effective masses", "method": {"name": "r²SCAN without spin–orbit coupling or phonons, as the bare bands' conductivity masses, averaged over each edge's carriers at 300 K", "program": "The DFT code and BoltzTraP2 26.3.1", "known_error": "We have no test on the edges of a gap that may lie between d levels, whose masses depend strongly on the functional."}, "notes": ["A carrier's mass is the harmonic mean over directions.", "The distance to the next band is the least at one k-point, among the states within 0.1 eV of the edge.", "Spin–orbit coupling on its heavy atoms can change the masses markedly.", "Coordinates of k are in the reciprocal axes of the conventional cell.", "The remaining notes are on the crystal's structure and ground state.", "The gap in r²SCAN is typically 20 to 30% too narrow, by our tests.", "With spin–orbit coupling a gap in r²SCAN is usually too narrow, so it needn't be nearer the real one than the gap without."], "values": {"electron_mass_mₑ": 0.68, "electron_masses_by_direction_mₑ": {"along c": 0.32, "along b": 1.0, "along a": 2.8}, "electron_density_of_states_mass_mₑ": 2.3, "effective_density_of_conduction_states_at_300_K_per_cm3": 9e+19, "conduction_bottom_at": "near k = (0.21, 0.01, 0.3)", "distance_to_the_next_conduction_band_eV": 0.67, "hole_mass_mₑ": 1.3, "hole_masses_by_direction_mₑ": {"along c": 0.46, "along a": 8.0, "along b": 42}, "hole_density_of_states_mass_mₑ": 6.4, "effective_density_of_valence_states_at_300_K_per_cm3": 4.1e+20, "valence_top_at": "zone-boundary point k = (0.5, 0.5, 0)", "distance_to_the_next_valence_band_eV": 0.06}, "structure": {"cell": {"a": 4.672, "b": 8.231, "c": 6.041}, "sites": [["Lu", "4c", 0, 0.3267, 0.25], ["Os", "4a", 0, 0, 0], ["H", "4c", 0, 0.8849, 0.25], ["H", "16h", 0.2322, 0.3718, 0.5644]], "relaxed_in": "r²SCAN", "starting_structure": "a guess, made by putting other elements into another crystal's structure, and relaxing or resizing it with learned potentials"}, "ground_state": {"method": "r²SCAN", "program": "dft", "energy_above_hull_meV_per_atom": 0, "magnetic_order": "none"}, "run_times": {"this_property": ["r²SCAN single point with band energies, 3 runs (14 atoms, 90 k-points): from 8 s (bands at 49 k-points) to 11 s (bands at 1 k-point) on 4 vCPUs (Intel Xeon), summing to 30 s.", "r²SCAN single point with band energies, 4 runs (14 atoms, 90 k-points): from 8 s (bands at 320 k-points) to 32 s (bands at 280 k-points) on 16 vCPUs (Intel Xeon), summing to 59 s.", "BoltzTraP2, band interpolation and Boltzmann transport (14 atoms, 4 bands, 637 irreducible k-points): 35 s on 4 vCPUs (Intel Xeon).", "Together these used 20 vCPU-minutes."]}}